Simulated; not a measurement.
{"formula": "YAsOSe2", "space_group": "P4/nmm", "property": "band gap", "method": {"name": "HSE06, without phonons or spin–orbit coupling, but for the values that name the coupling", "program": "dft"}, "notes": ["HSE06's band edges were sought on its k-mesh, at points where the ground state's bands lie at or near their edges, and where its own levels pointed to a narrower gap. So a place that symmetry doesn't fix is usually taken from those bands, and is only rough.", "The change that spin–orbit coupling makes to the gap is from HSE06 made self-consistent with it.", "Coordinates of k are in the reciprocal axes of the conventional cell."], "structure": {"origin_choice": 2, "cell": {"a": 3.821, "c": 13.956}, "sites": [["Y", "2c", 0.25, 0.25, 0.0819], ["As", "2c", 0.25, 0.25, 0.6376], ["O", "2a", 0.75, 0.25, 0], ["Se", "2c", 0.25, 0.25, 0.3936], ["Se", "2c", 0.25, 0.25, 0.8069]], "relaxed_in": "r²SCAN+rVV10", "starting_structure": "a guess, made by putting other elements into a structure that a learned potential had relaxed, and scaling its cell"}, "values": {"band_gap_eV": 0.27, "gap_type": "direct", "valence_top_at": "near k = (0.48, 0, 0.5)", "conduction_bottom_at": "near k = (0.48, 0, 0.5)", "least_direct_gap_eV": 0.27, "band_gap_with_spin_orbit_eV": 0.23, "least_direct_gap_with_spin_orbit_eV": 0.23}, "ground_state": {"method": "r²SCAN+rVV10", "program": "dft", "energy_above_hull_meV_per_atom": 40, "band_gap_eV": 0.16, "magnetic_order": "none"}, "notes_on_the_results": {"notes": ["The valence bands are as high at a point near k = (0.48, 0, 0.04), to within 0.01 eV."], "on_the_method": {"known_error": "In our tests on 27 semiconductors to which it gave under 1 eV, HSE06 missed the measured gap by 0.2 eV on average."}}, "run_times": {"this_property": ["HSE06 single point with band energies, 17 runs (10 atoms): from 25 s (50 k-points, bands at 6 k-points) to 47 s (98 k-points, bands at 18 k-points) on 16 vCPUs (AMD EPYC), summing to 11 min.", "r²SCAN+SOC single point with band energies (10 atoms, 64 k-points, with a search for the band edges over many further k-points): 11 s on 16 vCPUs (AMD EPYC).", "HSE06+SOC single point with band energies, 5 runs (10 atoms, 50 k-points): from 99 s (bands at 3 k-points) to 2.4 min (bands at 10 k-points) on 32 vCPUs (AMD EPYC), summing to 11 min.", "r²SCAN single point, 2 runs (10 atoms): 10 s (50 k-points) and 14 s (196 k-points) on 4 vCPUs (AMD EPYC).", "r²SCAN single point with band energies, 6 runs (10 atoms, 128 k-points): from 13 s (bands at 25 k-points) to 23 s (bands at 87 k-points) on 4 vCPUs (AMD EPYC), summing to 98 s.", "Together these used 8.8 vCPU-hours."]}}